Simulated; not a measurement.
{"material": "P6₃/mcm Hf₅Al₃N(10-10) on Pna2₁ CdP₂(100)", "family": "metals on semiconductors and insulators", "design": {"substrate": "CdP2", "film": "Hf5Al3N", "fit": 1}, "method": "One abrupt interface between two stoichiometric slabs in vacuum, at 0 K, with the film strained to the substrate. Indices are on the axes of each space group's standard setting. Each crystal was relaxed beforehand in r²SCAN+rVV10 in VASP. The learned potential PET-MAD ranked its faces and endings, and with D3 chose the arrangement, and but for magnetic metals and some other magnets set the film's thinning and inner displacements and each slab's far face, which DFT holds as they are. r²SCAN+rVV10 in our DFT code (PAW, 480 eV, dipole correction) relaxed up to 6 Å on each side of the interface, and the same atoms of each slab alone, for up to three pairs of endings. The values are those of the pair with the highest work of separation less the cost of its two cuts, which is the potential's less what the bare slabs gain in DFT. Band edges are those of the unstrained bulk crystals in HSE06, plus any spin–orbit shift from r²SCAN in VASP, lined up by the atoms' potentials in each slab's middle, and followed to the interface along any field there.", "check_against_measurements": {"summary": "The barriers were compared with published measurements on 249 pairs, whatever face was measured and with a pair's two barriers related by its measured gap, and were 0.45 eV off for electrons and 0.53 for holes (root mean square), with the largest misses on wide gaps. Their differences between two substrates under one metal beat predicting none, though for electrons only narrowly without the gaps of over 5 eV, but those between two metals on one substrate didn't: they were 0.44 eV off against 0.38, though 70% of those measured at 0.2 eV or more had the right sign. The works were compared with those of 62 pairs, mostly from liquid drops on ceramics or glass and then raised by 28% (the median by which the solid metals' calculated surface energies exceed their liquids' measured surface tensions), and were 0.76 J/m² too high on average, most of all on nitrides, SiC and diamond, and their differences were worse than predicting none (1.04 against 0.54 J/m²). The dipole is unchecked. Where two metals' barriers were calculated to differ by 0.65 eV or more, the measured difference was typically a third of that, so a ranking of metals is the calculation's, and may not hold in real contacts. The 25 electron barriers that were calculated at 0.6 eV or less, with 1.5 eV or more for holes, were 0.5 eV too low on average. About a fifth of the library was added after this comparison: most of its magnets, ordered alloys and semimetals, every crystal of over 24 atoms, and those with Pr, Nd or a noble gas. Eleven electron barriers with those metals, seven of them Cr's, were then 0.77 eV off, or 0.43 without Cr on BN, which was 2.2 eV too low. Three more were stopped unfinished.", "properties": {"electron barrier": {"bar": "missed, with an error in a change of substrate of 0.63 eV, against a bar of 0.40 and 1.31 for predicting no change", "least_change_taken_as_resolved": "0.65 eV"}, "hole barrier": {"bar": "missed, with an error in a change of substrate of 0.80 eV, against a bar of 0.40 and 1.71 for predicting no change", "least_change_taken_as_resolved": "0.8 eV"}}, "failed": {"a barrier's change between two metals on one substrate": "an error of 0.44 eV, against a bar of 0.40 and 0.38 for predicting no change", "work of separation": "an error in a change of 1.04 J/m², against a bar of 0.45 and 0.54 for predicting no change"}}, "known_limit": "Against measurements of liquid metals on crystals with a gap, this method's works of separation did worse than predicting no change. They are those of ideal, clean faces, and can be many times the measured ones, above all on diamond, SiC and nitrides.", "warnings": ["Nothing tests how far the two crystals would react in time, or whether this interface could be grown. Other faces, endings or oxygen contents can give very different values."], "caution": "Some of these results are doubtful; see the notes after them.", "substrate": {"formula": "CdP2", "space_group": "Pna2_1", "lattice_lengths_A": [9.919, 5.402, 5.17], "face": "(100)", "cells_in_the_ending": 1, "outer_planes_before_relaxing": "Cd, P at 0.3 Å, P₂ at 1.5 Å, P at 2.7 Å", "on_the_relaxed_bare_face": "each element's outermost atom lies at a depth of 0.0 Å for P and 0.3 Å for Cd", "hse06_gap_eV": 2.12, "r2scan_rvv10_gap_without_spin_orbit_coupling_eV": 1.6, "spin_orbit_coupling_included": true, "bare_ionisation_energy_eV": 5.06, "bare_electron_affinity_eV": 2.94}, "film": {"formula": "Hf5Al3N", "space_group": "P6_3/mcm", "lattice_lengths_A": [8.031, 8.031, 5.629], "face": "(10-10)", "cells_in_the_ending": 1, "outer_planes_before_relaxing": "Al₂, Hf₂ at 0.5 Å, Hf₂ at 1.2 Å, Hf₂Al₂N₂ at 2.8 Å", "on_the_relaxed_bare_face": "each element's outermost atom lies at a depth of 0.0 Å for Al, 0.6 Å for Hf and 3.0 Å for N", "note": "The lattice lengths are the unstrained crystal's, and the bare levels the strained film's.", "bare_work_function_eV": 4.6}, "fit": "2 cells of Hf₅Al₃N(10-10) on 3 of CdP₂(100), with [0001] along [010], in 83.8 Å² and 144 atoms; the film is strained by −3.4% and −4.0% in the plane and +2.9% along its normal", "values": {"electron_barrier_eV": 0.92, "hole_barrier_eV": 1.2, "work_of_separation_J_per_m2": 1.53, "shortest_distance_across_A": 2.36, "interface_dipole_eV": 0.74}, "standard_errors": {}, "definitions": {"electron_barrier_eV": "The substrate's conduction edge less the Fermi level.", "hole_barrier_eV": "The Fermi level less the substrate's valence edge.", "work_of_separation_J_per_m2": "The energy to part the interface into two relaxed slabs, with the film still strained.", "shortest_distance_across_A": "The shortest distance between an atom of the substrate and one of the film.", "interface_dipole_eV": "How far joining raises the film's levels against the substrate's, from where a common vacuum level puts them."}, "search": ["the learned potential PET-MAD, with D3's dispersion, relaxed 32 placings, and has a work of separation of 1.83 J/m² for this one", "CdP₂ ends, before relaxing and in one cell of its face, in Cd, P at 0.3 Å, P₂ at 1.5 Å, P at 2.7 Å", "Hf₅Al₃N ends, before relaxing and in one cell of its face, in Al₂, Hf₂ at 0.5 Å, Hf₂ at 1.2 Å, Hf₂Al₂N₂ at 2.8 Å"], "other_endings": [], "bonding": "shortest distance across 2.36 Å (Al–P, the film's atom first); contacts within 1.17 times their covalent radii and 0.7 Å of both atoms' shortest: Al–P 4.8 per nm² at 2.36–2.55 Å, Hf–P 9.5 per nm² at 2.57–2.90 Å, Al–Cd 6.0 per nm² at 2.73–3.08 Å, Hf–Cd 8.4 per nm² at 2.85–3.16 Å", "structure": {"cell_A": [[0.0, 5.402, 0.0], [-15.51, 0.0, 0.0], [0.0, 0.0, 46.08]], "symbols": "Cd P P P P Cd Cd P P P P Cd Cd P P P P Cd Cd P P P P Cd Cd P P P P Cd Cd P P P P Cd Cd P P P P Cd Cd P P P P Cd Cd P P P P Cd Cd P P P P Cd Cd P P P P Cd Cd P P P P Cd Al Al Hf Hf Hf Hf Hf Hf Al Al N N Hf Hf Hf Hf Al Al Al Al Hf Hf Hf Hf Hf Hf Al Al N N Hf Hf Hf Hf Al Al Al Al Hf Hf Hf Hf Hf Hf Al Al N N Hf Hf Hf Hf Al Al Al Al Hf Hf Hf Hf Hf Hf Al Al N N Hf Hf Hf Hf Al Al", "substrate_atoms": 72, "positions_from_the_learned_potential_A": [[-7.55, 0.64, 7.31], [-5.82, 2.5, 7.02], [-6.93, 3.84, 8.32], [-9.63, 1.5, 8.47], [-8.55, 3.02, 9.57], [-10.33, 4.85, 9.91], [-7.75, 2.16, 11.81], [-5.96, 0.32, 12.14], [-6.98, 4.18, 13.27], [-9.57, 1.23, 13.39], [-8.55, 5.08, 14.51], [-10.34, 3.24, 14.85], [-7.75, 0.54, 16.77], [-5.96, 2.38, 17.1], [-6.98, 3.93, 18.23], [-9.57, 1.48, 18.35], [-8.55, 3.02, 19.47], [-10.34, 4.86, 19.81], [-7.64, 2.24, 21.79], [-6.03, 0.22, 22.19], [-7.0, 4.13, 23.49], [-9.5, 1.45, 23.42], [-8.42, 0.48, 25.07], [-11.47, 2.59, 24.75], [-2.38, 0.64, 7.31], [-0.65, 2.5, 7.02], [-1.76, 3.84, 8.32], [-4.46, 1.5, 8.47], [-3.38, 3.02, 9.57], [-5.16, 4.85, 9.91], [-2.58, 2.16, 11.81], [-0.79, 0.32, 12.14], [-1.81, 4.18, 13.27], [-4.4, 1.23, 13.39], [-3.38, 5.08, 14.51], [-5.17, 3.24, 14.85], [-2.58, 0.54, 16.77], [-0.79, 2.38, 17.1], [-1.81, 3.93, 18.23], [-4.4, 1.48, 18.35], [-3.38, 3.02, 19.47], [-5.17, 4.86, 19.81], [-2.84, 2.13, 21.75], [-1.02, 0.34, 21.92], [-1.71, 4.04, 23.02], [-4.33, 0.87, 23.37], [-2.31, 4.29, 25.14], [-4.79, 3.09, 24.46], [-12.72, 0.64, 7.31], [-10.99, 2.5, 7.02], [-12.1, 3.84, 8.32], [-14.8, 1.5, 8.47], [-13.72, 3.02, 9.57], [-15.5, 4.85, 9.91], [-12.92, 2.16, 11.81], [-11.13, 0.32, 12.14], [-12.15, 4.18, 13.27], [-14.74, 1.23, 13.39], [-13.72, 5.08, 14.51], [-15.51, 3.24, 14.85], [-12.92, 0.54, 16.77], [-11.13, 2.38, 17.1], [-12.15, 3.93, 18.23], [-14.74, 1.48, 18.35], [-13.72, 3.02, 19.47], [-15.51, 4.86, 19.81], [-12.54, 2.04, 21.44], [-10.83, 0.27, 22.11], [-12.12, 4.22, 22.98], [-14.61, 1.05, 22.66], [-13.7, 5.19, 24.19], [-15.15, 3.01, 23.99], [-12.86, 2.86, 39.05], [-0.22, 0.15, 39.06], [-10.41, 4.19, 38.49], [-10.43, 1.49, 38.5], [-13.38, 0.15, 37.63], [-15.23, 2.84, 37.62], [-12.54, 2.85, 36.05], [-0.55, 0.14, 36.06], [-1.97, 2.83, 36.09], [-11.12, 0.14, 36.09], [-14.3, 4.19, 36.06], [-14.3, 1.49, 36.06], [-15.21, 2.84, 34.45], [-13.39, 0.14, 34.45], [-2.67, 4.19, 33.72], [-2.67, 1.49, 33.71], [-0.31, 0.13, 33.2], [-12.78, 2.85, 33.19], [-1.14, 2.85, 31.81], [-11.95, 0.13, 31.81], [-14.3, 4.19, 31.28], [-14.3, 1.49, 31.29], [-1.76, 0.16, 30.54], [-11.34, 2.82, 30.61], [-0.91, 2.86, 28.99], [-12.19, 0.1, 28.97], [-13.61, 2.77, 28.92], [-15.0, 0.2, 28.88], [-2.68, 4.21, 28.94], [-2.69, 1.51, 28.94], [-11.33, 2.8, 27.55], [-1.75, 0.11, 27.36], [-14.28, 4.16, 26.58], [-14.06, 1.45, 26.4], [-11.76, 5.37, 26.09], [-1.07, 2.57, 26.21], [-5.11, 2.86, 39.05], [-7.98, 0.15, 39.06], [-2.66, 4.19, 38.49], [-2.68, 1.49, 38.5], [-5.62, 0.15, 37.63], [-7.47, 2.84, 37.62], [-4.79, 2.85, 36.05], [-8.31, 0.14, 36.06], [-9.72, 2.83, 36.09], [-3.37, 0.14, 36.09], [-6.55, 4.19, 36.06], [-6.55, 1.49, 36.06], [-7.46, 2.84, 34.45], [-5.63, 0.14, 34.45], [-10.42, 4.19, 33.72], [-10.42, 1.49, 33.71], [-8.07, 0.13, 33.2], [-5.02, 2.85, 33.19], [-8.9, 2.85, 31.81], [-4.19, 0.13, 31.81], [-6.54, 4.19, 31.28], [-6.54, 1.49, 31.29], [-9.48, 0.12, 30.59], [-3.6, 2.86, 30.53], [-8.63, 2.81, 28.96], [-4.44, 0.19, 28.86], [-5.83, 2.93, 28.84], [-7.22, 0.12, 28.88], [-10.41, 4.16, 29.04], [-10.41, 1.45, 29.04], [-3.55, 2.88, 27.32], [-9.48, 0.1, 27.46], [-6.66, 4.28, 26.31], [-6.57, 1.56, 26.51], [-4.15, 0.3, 25.83], [-9.02, 2.77, 26.09]], "relaxed_positions_A": [[-7.55, 0.64, 7.31], [-5.82, 2.5, 7.02], [-6.93, 3.84, 8.32], [-9.63, 1.5, 8.47], [-8.55, 3.02, 9.57], [-10.33, 4.85, 9.91], [-7.75, 2.16, 11.81], [-5.96, 0.32, 12.14], [-6.98, 4.18, 13.27], [-9.57, 1.23, 13.39], [-8.55, 5.08, 14.51], [-10.34, 3.24, 14.85], [-7.75, 0.54, 16.77], [-5.96, 2.38, 17.1], [-6.98, 3.93, 18.23], [-9.57, 1.48, 18.35], [-8.55, 3.02, 19.47], [-10.34, 4.86, 19.81], [-7.64, 2.22, 21.8], [-6.03, 0.17, 22.21], [-6.95, 4.06, 23.51], [-9.5, 1.49, 23.47], [-8.49, 0.52, 25.16], [-11.61, 2.52, 24.78], [-2.38, 0.64, 7.31], [-0.65, 2.5, 7.02], [-1.76, 3.84, 8.32], [-4.46, 1.5, 8.47], [-3.38, 3.02, 9.57], [-5.16, 4.85, 9.91], [-2.58, 2.16, 11.81], [-0.79, 0.32, 12.14], [-1.81, 4.18, 13.27], [-4.4, 1.23, 13.39], [-3.38, 5.08, 14.51], [-5.17, 3.24, 14.85], [-2.58, 0.54, 16.77], [-0.79, 2.38, 17.1], [-1.81, 3.93, 18.23], [-4.4, 1.48, 18.35], [-3.38, 3.02, 19.47], [-5.17, 4.86, 19.81], [-2.83, 2.15, 21.76], [-1.02, 0.32, 21.91], [-1.68, 4.05, 23.07], [-4.32, 0.86, 23.34], [-2.2, 4.31, 25.24], [-4.72, 3.06, 24.5], [-12.72, 0.64, 7.31], [-10.99, 2.5, 7.02], [-12.1, 3.84, 8.32], [-14.8, 1.5, 8.47], [-13.72, 3.02, 9.57], [-15.5, 4.85, 9.91], [-12.92, 2.16, 11.81], [-11.13, 0.32, 12.14], [-12.15, 4.18, 13.27], [-14.74, 1.23, 13.39], [-13.72, 5.08, 14.51], [-15.51, 3.24, 14.85], [-12.92, 0.54, 16.77], [-11.13, 2.38, 17.1], [-12.15, 3.93, 18.23], [-14.74, 1.48, 18.35], [-13.72, 3.02, 19.47], [-15.51, 4.86, 19.81], [-12.51, 2.07, 21.45], [-10.81, 0.29, 22.14], [-12.14, 4.27, 23.03], [-14.6, 1.05, 22.64], [-13.72, 5.27, 24.23], [-15.1, 3.0, 24.0], [-12.89, 2.87, 39.12], [-0.25, 0.16, 39.12], [-10.44, 4.19, 38.55], [-10.46, 1.49, 38.57], [-13.4, 0.15, 37.69], [-15.25, 2.85, 37.69], [-12.57, 2.85, 36.12], [-0.58, 0.15, 36.12], [-1.99, 2.84, 36.16], [-11.15, 0.15, 36.16], [-14.33, 4.2, 36.12], [-14.33, 1.5, 36.12], [-15.24, 2.85, 34.51], [-13.41, 0.15, 34.51], [-2.7, 4.2, 33.79], [-2.7, 1.5, 33.78], [-0.34, 0.14, 33.26], [-12.81, 2.85, 33.26], [-1.17, 2.85, 31.87], [-11.98, 0.14, 31.87], [-14.33, 4.2, 31.34], [-14.33, 1.5, 31.35], [-1.78, 0.15, 30.61], [-11.37, 2.82, 30.66], [-0.94, 2.84, 29.04], [-12.22, 0.1, 29.02], [-13.65, 2.81, 28.98], [-15.02, 0.2, 28.94], [-2.7, 4.22, 29.01], [-2.73, 1.52, 29.01], [-11.36, 2.78, 27.61], [-1.81, 0.12, 27.48], [-14.4, 4.19, 26.61], [-14.03, 1.47, 26.49], [-11.79, 5.3, 26.1], [-1.09, 2.47, 26.21], [-5.14, 2.87, 39.12], [-8.01, 0.16, 39.12], [-2.68, 4.19, 38.55], [-2.7, 1.49, 38.57], [-5.65, 0.15, 37.69], [-7.5, 2.85, 37.69], [-4.81, 2.85, 36.12], [-8.34, 0.15, 36.12], [-9.75, 2.84, 36.16], [-3.4, 0.15, 36.16], [-6.58, 4.2, 36.12], [-6.58, 1.5, 36.12], [-7.49, 2.85, 34.51], [-5.66, 0.15, 34.51], [-10.45, 4.2, 33.79], [-10.45, 1.5, 33.78], [-8.1, 0.14, 33.26], [-5.05, 2.85, 33.26], [-8.93, 2.85, 31.87], [-4.22, 0.14, 31.87], [-6.57, 4.2, 31.34], [-6.57, 1.5, 31.35], [-9.52, 0.12, 30.63], [-3.62, 2.88, 30.59], [-8.66, 2.8, 29.03], [-4.46, 0.2, 28.94], [-5.88, 2.97, 28.89], [-7.23, 0.09, 28.92], [-10.44, 4.15, 29.08], [-10.44, 1.44, 29.08], [-3.56, 2.9, 27.37], [-9.52, 0.08, 27.52], [-6.69, 4.3, 26.22], [-6.57, 1.56, 26.58], [-4.15, 0.31, 25.83], [-9.04, 2.76, 26.09]], "largest_force_eV_per_A": 0.051}, "notes_on_the_results": {"warnings": ["The joined cell has rearranged, moving an atom of P in CdP₂ by 1.6 Å, and another search could end elsewhere.", "The crystals have begun to react or mix, and the values include that. These atoms have lost at least half of their shortest bonds to their own crystal, and are bonded to the other: 1 P of CdP₂ (from P to Hf) and 3 P of CdP₂ (from P to Al)."]}, "run_times": ["structure search with the learned potential PET-MAD and D3 (144 atoms): 327 s on 16 vCPUs (AMD EPYC).", "r²SCAN+rVV10 potentials and edges of a bulk crystal in our DFT code (12 atoms): 7 s on 16 vCPUs (AMD EPYC).", "HSE06 band edges of a bulk crystal in our DFT code (12 atoms): 13 s on 16 vCPUs (AMD EPYC).", "r²SCAN+rVV10 relaxation of a slab in our DFT code, 3 runs (72 to 144 atoms): 104 to 919 s each on 16 vCPUs (AMD EPYC, Intel Xeon).", "r²SCAN+rVV10 single point of a slab in our DFT code, 3 runs (72 to 144 atoms): 59 to 411 s each on 16 vCPUs (Intel Xeon)."]}